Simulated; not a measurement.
{"material": "R-3m RbSmO₂(10-14) on Cmc2₁ Cs₂S₃(110)", "family": "junctions of semiconductors and insulators", "design": {"substrate": "Cs2S3", "film": "RbSmO2", "fit": 1}, "method": "One abrupt interface between two stoichiometric slabs in vacuum, at 0 K, with the film strained to the substrate. Indices are on the axes of each space group's standard setting. Each crystal was relaxed beforehand in r²SCAN+rVV10 in VASP. The learned potential PET-MAD ranked its faces and endings, and with D3 chose the arrangement, and but for magnetic metals and some other magnets set the film's thinning and inner displacements and each slab's far face, which DFT holds as they are. r²SCAN+rVV10 in our DFT code (PAW, 480 eV, dipole correction) relaxed up to 6 Å on each side of the interface, and the same atoms of each slab alone, for up to three pairs of endings. The values are those of the pair with the highest work of separation less the cost of its two cuts, which is the potential's less what the bare slabs gain in DFT. Band edges are those of the unstrained bulk crystals in HSE06, plus any spin–orbit shift from r²SCAN in VASP, lined up by the atoms' potentials in each slab's middle, and followed to the interface along any field there.", "check_against_measurements": {"summary": "The valence offsets were compared with published measurements on 103 pairs, whatever face was measured, and the conduction offsets on 40, many of them derived from measured gaps. They were 0.91 and 0.93 eV off (root mean square). Half of the valence offsets were within 0.38 eV, but 19 missed by over 1 eV, and the worst by 3.9 eV. Sorted afterwards, those with a face that is said to be made neutral by a partly filled plane, or with a warning of a field, did no better than predicting no change, and those with a gap of over 6 eV were about 1.2 eV off. The work and the dipole are unchecked. About a fifth of the library was added after this comparison: most of its magnets, ordered alloys and semimetals, every crystal of over 24 atoms, and those with Pr, Nd or a noble gas.", "properties": {"valence offset": {"bar": "missed, with a mean error in a change of 0.92 eV, against a bar of 0.35 and 1.76 for predicting no change", "least_change_taken_as_resolved": "0.95 eV"}, "conduction offset": {"bar": "missed, with a mean error in a change of 0.70 eV, against a bar of 0.35 and 1.42 for predicting no change", "least_change_taken_as_resolved": "0.95 eV"}}}, "known_limit": "Where our DFT code holds a lanthanide's 4f shell in the core, it uses pslibrary's PAW files with an added f projector. That projector was set by agreement with VASP, so a repeat in VASP isn't wholly independent.", "warnings": ["The 4f electrons of Sm are held in the core, as for a trivalent atom, by pslibrary's PAW files with an added f projector that was set by agreement with VASP.", "Nothing tests how far the two crystals would react in time, or whether this interface could be grown. Other faces, endings or oxygen contents can give very different values."], "substrate": {"formula": "Cs2S3", "space_group": "Cmc2_1", "lattice_lengths_A": [7.67, 10.953, 7.985], "face": "(110)", "cells_in_the_ending": 1, "outer_planes_before_relaxing": "CsS, S at 1.4 Å, Cs at 2.1 Å, S at 2.4 Å", "on_the_relaxed_bare_face": "each element's outermost atom lies at a depth of 0.0 Å for Cs and 0.0 Å for S", "hse06_gap_eV": 2.42, "r2scan_rvv10_gap_without_spin_orbit_coupling_eV": 1.62, "spin_orbit_coupling_included": true, "bare_ionisation_energy_eV": 3.89, "bare_electron_affinity_eV": 1.47}, "film": {"formula": "RbSmO2", "space_group": "R-3m", "lattice_lengths_A": [3.572, 3.572, 19.51], "face": "(10-14)", "cells_in_the_ending": 1, "outer_planes_before_relaxing": "RbSmO, O at 0.5 Å, RbSmO at 2.8 Å", "on_the_relaxed_bare_face": "each element's outermost atom lies at a depth of 0.0 Å for Rb, 0.2 Å for O and 0.5 Å for Sm", "note": "The lattice lengths are the unstrained crystal's, and the bare levels the strained film's.", "hse06_gap_eV": 4.88, "r2scan_rvv10_gap_without_spin_orbit_coupling_eV": 3.89, "spin_orbit_coupling_included": true, "bare_ionisation_energy_eV": 4.51, "bare_electron_affinity_eV": -0.37}, "fit": "6 cells of RbSmO₂(10-14) on 3 of Cs₂S₃(110), with [1-210] along [1-1-2], in 160.2 Å² and 258 atoms; the film is strained by +2.1% and −5.0% in the plane and +1.1% along its normal", "values": {"valence_offset_eV": -0.78, "conduction_offset_eV": 1.69, "work_of_separation_J_per_m2": 0.25, "shortest_distance_across_A": 2.96, "interface_dipole_eV": -0.15, "alignment": "straddling (type I), with the lower conduction edge in Cs₂S₃ and the higher valence edge in Cs₂S₃"}, "standard_errors": {}, "definitions": {"valence_offset_eV": "The film's valence edge less the substrate's.", "conduction_offset_eV": "The film's conduction edge less the substrate's.", "work_of_separation_J_per_m2": "The energy to part the interface into two relaxed slabs, with the film still strained.", "shortest_distance_across_A": "The shortest distance between an atom of the substrate and one of the film.", "interface_dipole_eV": "How far joining raises the film's levels against the substrate's, from where a common vacuum level puts them."}, "search": ["the learned potential PET-MAD, with D3's dispersion, relaxed 32 placings, and has a work of separation of 0.25 J/m² for this one", "Cs₂S₃ ends, before relaxing and in one cell of its face, in CsS, S at 1.4 Å, Cs at 2.1 Å, S at 2.4 Å", "RbSmO₂ ends, before relaxing and in one cell of its face, in RbSmO, O at 0.5 Å, RbSmO at 2.8 Å", "the potential has no spin, and was given Y in place of Sm"], "other_endings": [], "bonding": "shortest distance across 2.96 Å (O–Cs, the film's atom first); contacts within 1.17 times their covalent radii and 0.7 Å of both atoms' shortest: O–Cs 1.9 per nm² at 2.96–3.41 Å, Sm–S 0.6 per nm² at 3.09 Å, Rb–S 2.5 per nm² at 3.35–3.69 Å, Rb–Cs 1.9 per nm² at 3.58–3.66 Å, Sm–Cs 1.2 per nm² at 3.63–3.67 Å", "structure": {"cell_A": [[6.686, 7.985, 0.0], [-13.371, 7.985, 0.0], [0.0, 0.0, 50.4]], "symbols": "Cs S S Cs S S Cs S S Cs Cs S S Cs S S Cs S S Cs Cs S S Cs S S Cs S S Cs Cs S S Cs S S Cs S S Cs Cs S S Cs S S Cs S S Cs Cs S S Cs S S Cs S S Cs Cs S S Cs S S Cs S S Cs Cs S S Cs S S Cs S S Cs Cs S S Cs S S Cs S S Cs O Rb Sm O O Rb Sm O O Rb Sm O O Rb Sm O O Rb Sm O O Rb Sm O O Rb Sm O O Rb Sm O O Rb Sm O O Rb Sm O O Rb Sm O O Rb Sm O O Rb Sm O O Rb Sm O O Rb Sm O O Rb Sm O O Rb Sm O O Rb Sm O O Rb Sm O O Rb Sm O O Rb Sm O O Rb Sm O O Rb Sm O O Rb Sm O O Rb Sm O O Rb Sm O O Rb Sm O O Rb Sm O O Rb Sm O O Rb Sm O O Rb Sm O O Rb Sm O O Rb Sm O O Rb Sm O O Rb Sm O O Rb Sm O O Rb Sm O O Rb Sm O O Rb Sm O O Rb Sm O O Rb Sm O O Rb Sm O", "substrate_atoms": 90, "positions_from_the_learned_potential_A": [[-6.36, 15.76, 6.94], [-9.72, 6.79, 6.98], [-4.19, 13.59, 8.23], [-3.22, 9.88, 8.8], [-6.56, 10.6, 9.19], [-4.72, 14.71, 9.9], [-8.05, 5.74, 10.06], [-0.49, 9.46, 10.82], [-1.84, 10.63, 11.92], [-5.18, 11.93, 12.22], [-10.65, 7.94, 13.06], [-7.31, 6.64, 13.36], [-8.64, 5.49, 14.48], [-1.0, 9.71, 15.14], [-4.31, 10.63, 15.46], [-9.23, 6.64, 16.11], [-5.86, 13.7, 16.42], [-4.91, 9.48, 17.09], [-6.24, 10.63, 18.2], [-2.89, 11.93, 18.5], [-8.37, 7.94, 19.35], [-5.07, 14.55, 19.82], [-6.43, 13.45, 20.97], [-5.41, 9.69, 21.4], [-2.11, 10.74, 21.7], [-7.07, 6.68, 22.31], [-3.7, 13.81, 22.94], [-2.45, 9.43, 23.28], [-3.83, 10.3, 24.57], [-0.69, 12.03, 24.52], [0.33, 7.78, 6.94], [3.65, 6.79, 6.98], [2.5, 5.6, 8.23], [-9.91, 9.88, 8.8], [0.12, 2.61, 9.19], [1.97, 6.73, 9.9], [-8.05, 13.72, 10.06], [-7.18, 9.46, 10.82], [-8.52, 10.63, 11.92], [1.51, 3.95, 12.22], [2.72, 7.94, 13.06], [-7.31, 14.62, 13.36], [-8.64, 13.47, 14.48], [-7.68, 9.71, 15.14], [-11.0, 10.63, 15.46], [4.14, 6.64, 16.11], [0.82, 5.72, 16.42], [-11.59, 9.48, 17.09], [0.45, 2.65, 18.2], [-9.58, 11.93, 18.5], [5.01, 7.94, 19.35], [1.71, 6.63, 19.77], [0.33, 5.55, 20.9], [1.18, 1.73, 21.47], [-8.81, 10.68, 21.65], [-6.99, 14.63, 22.62], [3.05, 5.97, 22.97], [-9.35, 9.47, 23.24], [-10.54, 10.59, 24.54], [-6.98, 11.43, 24.44], [-6.36, 7.78, 6.94], [-3.03, 6.79, 6.98], [-4.19, 5.6, 8.23], [3.46, 9.88, 8.8], [0.12, 10.6, 9.19], [-4.72, 6.73, 9.9], [-1.37, 5.74, 10.06], [-0.49, 1.47, 10.82], [-1.84, 2.65, 11.92], [-5.18, 3.95, 12.22], [-3.97, 7.94, 13.06], [-0.62, 6.64, 13.36], [-1.95, 5.49, 14.48], [-1.0, 1.72, 15.14], [-4.31, 2.65, 15.46], [-2.54, 6.64, 16.11], [-5.86, 5.72, 16.42], [1.78, 9.48, 17.09], [0.45, 10.63, 18.2], [-2.89, 3.95, 18.5], [-1.68, 7.94, 19.35], [-5.05, 6.66, 19.62], [-6.41, 5.5, 20.72], [1.21, 9.81, 21.46], [-2.17, 2.69, 21.75], [-0.31, 6.82, 22.44], [-3.67, 6.07, 22.64], [-2.83, 1.86, 23.55], [-4.13, 3.23, 24.42], [-0.42, 4.03, 24.36], [-4.47, 4.5, 43.17], [-7.25, 9.33, 43.46], [-4.42, 6.72, 42.92], [-6.72, 6.43, 42.82], [-4.56, 6.87, 40.75], [-9.55, 9.1, 40.54], [-6.83, 6.52, 40.54], [-6.82, 8.82, 40.25], [-6.88, 6.5, 38.21], [-4.08, 6.25, 37.97], [-6.87, 8.91, 37.97], [-9.1, 8.66, 37.73], [-9.19, 6.32, 35.57], [-6.4, 6.06, 35.33], [-9.18, 8.72, 35.33], [-3.61, 5.81, 35.08], [-9.27, 8.79, 32.93], [-6.48, 8.54, 32.68], [-3.7, 5.88, 32.68], [-5.92, 5.62, 32.44], [0.72, 11.3, 30.4], [-8.81, 8.35, 30.11], [-5.96, 5.61, 30.12], [-6.0, 7.94, 29.87], [-6.1, 5.7, 27.82], [-3.36, 5.33, 27.16], [-6.12, 8.05, 27.69], [-8.31, 7.64, 27.49], [-10.04, 9.83, 43.17], [0.55, 6.67, 43.46], [3.38, 4.06, 42.92], [1.08, 3.76, 42.82], [3.24, 4.2, 40.75], [-1.75, 6.43, 40.54], [0.97, 3.86, 40.54], [0.98, 6.16, 40.25], [0.92, 3.84, 38.21], [-9.66, 11.57, 37.97], [0.93, 6.25, 37.97], [-1.3, 5.99, 37.73], [-1.39, 3.65, 35.57], [1.4, 3.4, 35.33], [-1.38, 6.06, 35.33], [-9.18, 11.13, 35.08], [-1.47, 6.13, 32.93], [1.32, 5.88, 32.68], [-9.27, 11.2, 32.68], [1.88, 2.96, 32.44], [-11.55, 8.63, 30.43], [-1.03, 5.76, 29.99], [1.83, 2.93, 30.15], [1.77, 5.27, 29.9], [1.7, 3.04, 27.91], [-8.92, 10.75, 27.41], [1.67, 5.37, 27.73], [-0.49, 4.89, 27.28], [-0.01, 9.83, 43.17], [-9.48, 6.67, 43.46], [-6.64, 4.06, 42.92], [-2.26, 11.75, 42.82], [-6.78, 4.2, 40.75], [-5.09, 14.42, 40.54], [-2.37, 11.85, 40.54], [-9.05, 6.16, 40.25], [-2.42, 11.82, 38.21], [0.37, 11.57, 37.97], [-9.1, 6.25, 37.97], [-4.64, 13.98, 37.73], [-4.73, 11.64, 35.57], [-1.94, 11.39, 35.33], [-4.73, 14.05, 35.33], [0.85, 11.13, 35.08], [-4.82, 14.12, 32.93], [-8.71, 5.88, 32.68], [0.76, 11.2, 32.68], [-1.46, 10.95, 32.44], [-1.51, 8.64, 30.42], [-4.35, 13.68, 30.08], [-1.52, 10.91, 30.1], [-8.25, 5.27, 29.93], [-1.58, 11.07, 27.8], [1.21, 10.62, 27.39], [-8.4, 5.44, 27.78], [-3.85, 12.94, 27.4], [-5.58, 15.15, 43.17], [-1.68, 4.01, 43.46], [1.16, 1.4, 42.92], [-1.15, 1.1, 42.82], [1.02, 1.54, 40.75], [-3.98, 3.77, 40.54], [-1.26, 1.2, 40.54], [-1.25, 3.49, 40.25], [-1.31, 1.18, 38.21], [-11.88, 8.91, 37.97], [-1.3, 3.58, 37.97], [-3.52, 3.33, 37.73], [3.07, 8.98, 35.57], [-0.83, 0.74, 35.33], [-3.61, 3.4, 35.33], [-11.41, 8.47, 35.08], [-3.7, 3.47, 32.93], [-0.91, 3.22, 32.68], [-11.5, 8.54, 32.68], [-0.35, 0.3, 32.44], [-7.09, 13.95, 30.4], [-3.23, 3.04, 30.17], [-0.39, 0.27, 30.14], [-0.44, 2.6, 29.95], [-0.49, 0.36, 27.86], [-11.07, 8.2, 26.87], [-0.57, 2.68, 27.79], [-2.72, 2.26, 27.63], [-2.24, 7.17, 43.17], [-5.02, 12.0, 43.46], [-2.19, 9.38, 42.92], [-4.49, 9.09, 42.82], [-2.33, 9.53, 40.75], [-7.32, 11.76, 40.54], [-4.6, 9.18, 40.54], [-4.59, 11.48, 40.25], [-4.65, 9.16, 38.21], [-1.86, 8.91, 37.97], [-4.64, 11.57, 37.97], [-6.87, 11.32, 37.73], [-6.96, 8.98, 35.57], [-4.17, 8.72, 35.33], [-6.96, 11.38, 35.33], [-1.38, 8.47, 35.08], [-7.05, 11.45, 32.93], [-4.25, 11.2, 32.68], [-1.47, 8.54, 32.68], [-3.69, 8.28, 32.44], [-3.75, 5.96, 30.41], [-6.54, 10.99, 30.06], [-3.73, 8.28, 30.08], [-3.76, 10.58, 29.83], [-3.83, 8.32, 27.83], [-1.14, 8.12, 26.69], [-3.86, 10.69, 27.57], [-6.07, 10.29, 27.36], [-7.81, 12.49, 43.17], [2.78, 9.33, 43.46], [5.61, 6.72, 42.92], [3.31, 6.43, 42.82], [5.47, 6.87, 40.75], [0.48, 9.1, 40.54], [3.2, 6.52, 40.54], [3.21, 8.82, 40.25], [3.15, 6.5, 38.21], [-7.43, 14.23, 37.97], [3.16, 8.91, 37.97], [0.93, 8.66, 37.73], [0.84, 6.32, 35.57], [3.63, 6.06, 35.33], [0.84, 8.72, 35.33], [-6.95, 13.79, 35.08], [0.75, 8.79, 32.93], [3.55, 8.54, 32.68], [-7.04, 13.86, 32.68], [4.11, 5.62, 32.44], [-9.31, 11.29, 30.41], [1.21, 8.34, 30.1], [4.05, 5.6, 30.13], [4.02, 7.9, 29.91], [3.96, 5.68, 27.85], [-6.62, 13.58, 27.38], [3.88, 8.05, 27.73], [1.7, 7.58, 27.45]], "relaxed_positions_A": [[-6.36, 15.76, 6.94], [-9.72, 6.79, 6.98], [-4.19, 13.59, 8.23], [-3.22, 9.88, 8.8], [-6.56, 10.6, 9.19], [-4.72, 14.71, 9.9], [-8.05, 5.74, 10.06], [-0.49, 9.46, 10.82], [-1.84, 10.63, 11.92], [-5.18, 11.93, 12.22], [-10.65, 7.94, 13.06], [-7.31, 6.64, 13.36], [-8.64, 5.49, 14.48], [-1.0, 9.71, 15.14], [-4.31, 10.63, 15.46], [-9.23, 6.64, 16.11], [-5.86, 13.7, 16.42], [-4.91, 9.48, 17.09], [-6.24, 10.63, 18.2], [-2.89, 11.93, 18.5], [-8.37, 7.94, 19.35], [-5.02, 14.56, 19.81], [-6.4, 13.44, 20.93], [-5.43, 9.69, 21.4], [-2.12, 10.79, 21.63], [-7.09, 6.67, 22.31], [-3.72, 13.82, 23.01], [-2.42, 9.41, 23.16], [-3.82, 10.2, 24.48], [-0.7, 11.95, 24.57], [0.33, 7.78, 6.94], [3.65, 6.79, 6.98], [2.5, 5.6, 8.23], [-9.91, 9.88, 8.8], [0.12, 2.61, 9.19], [1.97, 6.73, 9.9], [-8.05, 13.72, 10.06], [-7.18, 9.46, 10.82], [-8.52, 10.63, 11.92], [1.51, 3.95, 12.22], [2.72, 7.94, 13.06], [-7.31, 14.62, 13.36], [-8.64, 13.47, 14.48], [-7.68, 9.71, 15.14], [-11.0, 10.63, 15.46], [4.14, 6.64, 16.11], [0.82, 5.72, 16.42], [-11.59, 9.48, 17.09], [0.45, 2.65, 18.2], [-9.58, 11.93, 18.5], [5.01, 7.94, 19.35], [1.76, 6.62, 19.73], [0.35, 5.51, 20.81], [1.18, 1.72, 21.48], [-8.82, 10.69, 21.61], [-7.01, 14.61, 22.54], [3.05, 5.88, 22.94], [-9.33, 9.45, 23.2], [-10.53, 10.55, 24.51], [-6.97, 11.4, 24.52], [-6.36, 7.78, 6.94], [-3.03, 6.79, 6.98], [-4.19, 5.6, 8.23], [3.46, 9.88, 8.8], [0.12, 10.6, 9.19], [-4.72, 6.73, 9.9], [-1.37, 5.74, 10.06], [-0.49, 1.47, 10.82], [-1.84, 2.65, 11.92], [-5.18, 3.95, 12.22], [-3.97, 7.94, 13.06], [-0.62, 6.64, 13.36], [-1.95, 5.49, 14.48], [-1.0, 1.72, 15.14], [-4.31, 2.65, 15.46], [-2.54, 6.64, 16.11], [-5.86, 5.72, 16.42], [1.78, 9.48, 17.09], [0.45, 10.63, 18.2], [-2.89, 3.95, 18.5], [-1.68, 7.94, 19.35], [-5.03, 6.64, 19.64], [-6.39, 5.49, 20.74], [1.19, 9.78, 21.46], [-2.19, 2.71, 21.67], [-0.33, 6.77, 22.33], [-3.69, 6.05, 22.73], [-2.8, 1.8, 23.44], [-4.11, 3.11, 24.37], [-0.46, 4.02, 24.37], [-4.4, 4.44, 43.28], [-7.18, 9.27, 43.57], [-4.34, 6.66, 43.03], [-6.64, 6.36, 42.93], [-4.48, 6.8, 40.86], [-9.48, 9.03, 40.65], [-6.76, 6.46, 40.65], [-6.75, 8.76, 40.36], [-6.8, 6.44, 38.32], [-4.01, 6.19, 38.08], [-6.8, 8.85, 38.08], [-9.02, 8.59, 37.84], [-9.12, 6.25, 35.68], [-6.32, 6.0, 35.44], [-9.11, 8.66, 35.44], [-3.54, 5.75, 35.2], [-9.2, 8.73, 33.04], [-6.41, 8.48, 32.8], [-3.62, 5.81, 32.8], [-5.85, 5.56, 32.55], [0.79, 11.25, 30.41], [-8.76, 8.31, 30.18], [-5.92, 5.58, 30.14], [-6.02, 7.96, 29.86], [-6.08, 5.69, 27.75], [-3.34, 5.35, 27.2], [-6.12, 8.08, 27.62], [-8.37, 7.72, 27.48], [-9.97, 9.76, 43.28], [0.62, 6.61, 43.57], [3.46, 4.0, 43.03], [1.16, 3.7, 42.93], [3.32, 4.14, 40.86], [-1.68, 6.37, 40.65], [1.04, 3.8, 40.65], [1.05, 6.09, 40.36], [1.0, 3.78, 38.32], [-9.58, 11.51, 38.08], [1.0, 6.18, 38.08], [-1.22, 5.93, 37.84], [-1.32, 3.59, 35.68], [1.48, 3.34, 35.44], [-1.31, 6.0, 35.44], [-9.11, 11.07, 35.2], [-1.4, 6.07, 33.04], [1.39, 5.82, 32.8], [-9.2, 11.14, 32.8], [1.95, 2.9, 32.55], [-11.47, 8.57, 30.43], [-0.99, 5.71, 30.07], [1.88, 2.9, 30.18], [1.76, 5.29, 29.92], [1.74, 3.04, 27.88], [-8.92, 10.73, 27.44], [1.67, 5.4, 27.69], [-0.53, 4.96, 27.17], [0.06, 9.76, 43.28], [-9.41, 6.61, 43.57], [-6.57, 4.0, 43.03], [-2.19, 11.69, 42.93], [-6.71, 4.14, 40.86], [-5.02, 14.36, 40.65], [-2.3, 11.78, 40.65], [-8.98, 6.09, 40.36], [-2.35, 11.76, 38.32], [0.45, 11.51, 38.08], [-9.03, 6.18, 38.08], [-4.57, 13.92, 37.84], [-4.66, 11.58, 35.68], [-1.87, 11.32, 35.44], [-4.65, 13.98, 35.44], [0.92, 11.07, 35.2], [-4.74, 14.05, 33.04], [-8.64, 5.82, 32.8], [0.83, 11.14, 32.8], [-1.39, 10.88, 32.55], [-1.43, 8.58, 30.42], [-4.32, 13.63, 30.14], [-1.47, 10.89, 30.13], [-8.26, 5.31, 29.97], [-1.54, 11.07, 27.76], [1.21, 10.67, 27.42], [-8.41, 5.48, 27.76], [-3.9, 13.0, 27.31], [-5.51, 15.09, 43.28], [-1.61, 3.95, 43.57], [1.23, 1.34, 43.03], [-1.07, 1.04, 42.93], [1.09, 1.48, 40.86], [-3.9, 3.71, 40.65], [-1.18, 1.14, 40.65], [-1.18, 3.43, 40.36], [-1.23, 1.12, 38.32], [-11.81, 8.85, 38.08], [-1.23, 3.52, 38.08], [-3.45, 3.27, 37.84], [3.14, 8.91, 35.68], [-0.75, 0.68, 35.44], [-3.54, 3.34, 35.44], [-11.34, 8.41, 35.2], [-3.63, 3.41, 33.04], [-0.84, 3.15, 32.8], [-11.42, 8.47, 32.8], [-0.28, 0.24, 32.55], [-7.01, 13.89, 30.4], [-3.18, 2.98, 30.26], [-0.35, 0.24, 30.17], [-0.44, 2.63, 29.97], [-0.47, 0.37, 27.81], [-11.1, 8.2, 26.94], [-0.57, 2.71, 27.75], [-2.78, 2.36, 27.66], [-2.17, 7.1, 43.28], [-4.95, 11.93, 43.57], [-2.11, 9.32, 43.03], [-4.42, 9.03, 42.93], [-2.25, 9.46, 40.86], [-7.25, 11.69, 40.65], [-4.53, 9.12, 40.65], [-4.52, 11.42, 40.36], [-4.57, 9.1, 38.32], [-1.78, 8.85, 38.08], [-4.57, 11.51, 38.08], [-6.79, 11.25, 37.84], [-6.89, 8.91, 35.68], [-4.1, 8.66, 35.44], [-6.88, 11.32, 35.44], [-1.31, 8.41, 35.2], [-6.97, 11.39, 33.04], [-4.18, 11.14, 32.8], [-1.4, 8.47, 32.8], [-3.62, 8.22, 32.55], [-3.67, 5.91, 30.41], [-6.51, 10.95, 30.11], [-3.69, 8.25, 30.11], [-3.77, 10.61, 29.83], [-3.79, 8.31, 27.8], [-1.1, 8.11, 26.84], [-3.85, 10.71, 27.52], [-6.11, 10.36, 27.27], [-7.74, 12.43, 43.28], [2.85, 9.27, 43.57], [5.69, 6.66, 43.03], [3.38, 6.36, 42.93], [5.55, 6.8, 40.86], [0.55, 9.03, 40.65], [3.27, 6.46, 40.65], [3.28, 8.76, 40.36], [3.23, 6.44, 38.32], [-7.35, 14.17, 38.08], [3.23, 8.85, 38.08], [1.01, 8.59, 37.84], [0.91, 6.25, 35.68], [3.7, 6.0, 35.44], [0.92, 8.66, 35.44], [-6.88, 13.73, 35.2], [0.83, 8.73, 33.04], [3.62, 8.48, 32.8], [-6.97, 13.8, 32.8], [4.18, 5.56, 32.55], [-9.23, 11.24, 30.42], [1.25, 8.31, 30.16], [4.09, 5.57, 30.17], [4.01, 7.93, 29.93], [3.99, 5.69, 27.81], [-6.62, 13.55, 27.41], [3.87, 8.09, 27.69], [1.64, 7.67, 27.46]], "largest_force_eV_per_A": 0.021}, "notes_on_the_results": {"warnings": ["In the slab of RbSmO₂, the elements' potentials have shifted from the bulk's by amounts that differ by 0.33 eV, and their mean places its edges."]}, "run_times": ["structure search with the learned potential PET-MAD and D3 (258 atoms): 310 s on 16 vCPUs (AMD EPYC).", "r²SCAN+rVV10 potentials and edges of a bulk crystal in our DFT code, 2 runs (4 to 10 atoms): 6 to 7 s each on 16 vCPUs (AMD EPYC, Intel Xeon).", "HSE06 band edges of a bulk crystal in our DFT code (10 atoms): 14 s on 16 vCPUs (AMD EPYC).", "HSE06 band edges of a bulk crystal in our DFT code (4 atoms): 40 s on 16 vCPUs (AMD EPYC).", "r²SCAN+rVV10 relaxation of a slab in our DFT code, 3 runs (90 to 258 atoms): 183 to 4,415 s each on 16 vCPUs (Intel Xeon).", "r²SCAN+rVV10 single point of a slab in our DFT code, 3 runs (90 to 258 atoms): 155 to 1,224 s each on 16 vCPUs (Intel Xeon)."]}